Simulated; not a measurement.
{"property": "segregation of a dopant, solute or vacancy to a planar fault", "host": "RuAl", "host_structure": "B2", "fault": "top of the slip by [0 0 1] on (1 1 0)", "guest": "Cr on a site of Ru", "series": ["Guests on sites of Ru at the top of the slip by [0 0 1] on (1 1 0) in B2 RuAl"], "definition": "A segregation energy is that of the cell with the guest at a site, less that with it at the reference, 9.5 Å from the fault's middle. A negative one means that the fault binds the guest. The crystal has slipped by 0.50 of the vector, where its energy is highest, so a negative one lowers the barrier to slip.", "method": "r²SCAN, with plane waves and PAW, in a fixed periodic cell of 120 sites, in which the faults lie 21 Å apart and the guest 8.4 Å from its images. The learned potential PET-MAD, which knows no charge, relaxed 15 starts, with the guest or its neighbours pushed off each site. r²SCAN relaxed every atom, from each ideal site and from a form off it, keeping each start's symmetry, with each atomic plane's centre held sideways. The plane waves faded out smoothly about a cutoff of 480 eV, with Gaussian smearing of 0.2 eV, and energies are taken to zero width. It was relaxed on 3×3×1 k-points, and its energy is on 9×8×3. The DFT code's search for lower electronic states ran on each final structure, on the coarser mesh, and included magnetic ones. PBEsol and RPBE repeated the main sites as single points on r²SCAN's structures, at 390 and 390 eV. The structures were scaled by 0.998 for PBEsol and 1.013 for RPBE, which brings the pure host to that functional's own volume. There is no spin–orbit coupling, and no vibration or temperature. Neighbours are listed out to 3.15 Å, or to 1.22 times the nearest one's distance if that is more.", "known_errors": "These segregation energies haven't been checked against measurements. Wider or longer cells, or denser k-meshes, moved the energies of ten substitutional solutes in nonmagnetic elemental metals by 0.005 eV (5%) on average, and at most by 0.02. Larger cells weren't tried in compounds. A search with three times the starts and no symmetry changed one of 13 cases drawn at random, none of them an interstitial, by over 0.01 eV. That was Ni in TiN, by 0.06, which can leave its site in several directions. A metal's expansion is an estimate, corrected by the finer mesh's stress and a guessed stiffness, and can differ by 0.05 Å from its relaxed structure's.", "doubts": ["Some of these results are doubtful; see the notes after them."], "segregation_energy_on_the_site_nearest_the_fault's_middle_eV": {"r2SCAN": -0.019, "PBEsol": -0.072, "RPBE": -0.076}, "agreement": "The methods agree on the sign. They span 0.057, or 102% of their mean size.", "lowest_site_near_the_fault": {"height_ang": -5.26, "segregation_energy_eV": {"r2SCAN": -0.091, "PBEsol": -0.053, "RPBE": -0.053}}, "sites": [{"height_ang": -0.91, "segregation_energy_eV": {"r2SCAN": -0.019, "PBEsol": -0.072, "RPBE": -0.076}, "r2SCAN": {"without_the_guest": {"neighbours_ang": "1 Al at 2.441, 4 Al at 2.602, 2 Al at 2.675, 2 Ru at 2.983, 2 Ru at 3.102", "bader_charge_e": -1.7, "moment_muB": 0.39}, "neighbours_ang": "1 Al at 2.516, 4 Al at 2.673, 2 Al at 2.729, 2 Ru at 2.957, 2 Ru at 3.057", "move_off_the_site_ang": 0.01, "bader_charge_e": 0.31, "moment_muB": 3.33, "segregation_on_the_coarser_mesh_eV": 0.024}}, {"height_ang": -3.19, "segregation_energy_eV": {"r2SCAN": 0.193, "PBEsol": 0.117, "RPBE": 0.133}, "r2SCAN": {"without_the_guest": {"neighbours_ang": "2 Al at 2.470, 6 Al at 2.583, 2 Ru at 2.954, 2 Ru at 2.983, 2 Ru at 3.102", "bader_charge_e": -2.39, "moment_muB": 0.03}, "neighbours_ang": "2 Al at 2.564, 2 Al at 2.643, 4 Al at 2.651, 2 Ru at 2.847, 1 Ru at 2.928, 1 Ru at 2.933, 2 Ru at 3.083", "move_off_the_site_ang": 0.05, "bader_charge_e": 0.16, "moment_muB": 3.04, "segregation_on_the_coarser_mesh_eV": 0.207}}, {"height_ang": -5.26, "segregation_energy_eV": {"r2SCAN": -0.091, "PBEsol": -0.053, "RPBE": -0.053}, "r2SCAN": {"without_the_guest": {"neighbours_ang": "6 Al at 2.585, 2 Al at 2.595, 2 Ru at 2.954, 2 Ru at 2.983, 2 Ru at 3.007", "bader_charge_e": -2.11, "moment_muB": -0.01}, "neighbours_ang": "4 Al at 2.662, 4 Al at 2.672, 2 Ru at 2.887, 2 Ru at 2.909, 2 Ru at 2.966", "move_off_the_site_ang": 0.01, "bader_charge_e": 0.28, "moment_muB": 3.12, "segregation_on_the_coarser_mesh_eV": -0.086}}, {"height_ang": -7.4, "segregation_energy_eV": {"r2SCAN": 0.019}, "r2SCAN": {"without_the_guest": {"neighbours_ang": "4 Al at 2.580, 4 Al at 2.584, 2 Ru at 2.969, 2 Ru at 2.983, 2 Ru at 3.007", "bader_charge_e": -2.14, "moment_muB": -0.01}, "neighbours_ang": "2 Al at 2.655, 6 Al at 2.661, 3 Ru at 2.908, 1 Ru at 2.912, 2 Ru at 2.961", "move_off_the_site_ang": 0.01, "bader_charge_e": 0.25, "moment_muB": 3.14, "segregation_on_the_coarser_mesh_eV": 0.007}}, {"height_ang": -9.49, "role": "the reference", "stands_at_eV": 0.0, "r2SCAN": {"without_the_guest": {"neighbours_ang": "6 Al at 2.583, 2 Al at 2.592, 2 Ru at 2.969, 2 Ru at 2.983, 2 Ru at 2.992", "bader_charge_e": -2.1, "moment_muB": 0.01}, "neighbours_ang": "6 Al at 2.658, 2 Al at 2.667, 4 Ru at 2.910, 2 Ru at 2.949", "move_off_the_site_ang": 0.01, "bader_charge_e": 0.26, "moment_muB": 3.12}}], "clean_fault_r2SCAN": {"energy_mJ_per_m2": 1130, "expansion_along_the_normal_ang": 0.31, "volume_for_each_site_ang3": 13.47}, "perfect_crystal_r2SCAN": {"space_group": "Pm-3m (221)", "unstrained_cell_to_which_the_indices_refer": {"a_ang": 2.983, "b_ang": 2.983, "c_ang": 2.983, "alpha": 90.0, "beta": 90.0, "gamma": 90.0}, "bulk_modulus_at_fixed_shape_and_sites_GPa": 220}, "structures_r2SCAN": {"about": "The atoms are those nearest the guest, in Å from it, with z along the fault's normal.", "cell_ang": [[0.0, 8.438, 0.0], [-8.95, 0.0, 0.0], [-1.492, 0.0, 21.407]], "at_a_height_of_-0.91_ang": ["Cr 0.000 0.000 0.000", "Al -0.002 0.000 2.516", "Al 1.541 -2.164 -0.299", "Al 1.541 2.164 -0.299", "Al -1.543 -2.163 -0.300", "Al -1.543 2.163 -0.300", "Al 1.534 0.000 -2.256", "Al -1.536 0.000 -2.256", "Ru 2.956 0.000 0.005", "Ru -2.958 0.000 0.005", "Ru 0.000 -2.082 -2.239", "Ru 0.000 2.082 -2.239", "Ru -1.513 -2.103 2.146", "Ru -1.513 2.103 2.146", "Ru 1.513 -2.103 2.148", "Ru 1.513 2.103 2.148", "Al 2.986 0.000 2.448", "Al -2.987 0.000 2.448", "Ru -0.001 4.219 0.010", "Ru 2.984 -2.113 -2.280", "Ru 2.984 2.113 -2.280", "Ru -2.985 -2.113 -2.281", "Ru -2.985 2.113 -2.281", "Ru -0.001 0.000 -4.334", "Ru 1.501 0.000 4.438", "Ru -1.503 0.000 4.438"], "at_the_reference": ["Cr 0.000 0.000 0.000", "Al 1.530 -2.172 -0.027", "Al 1.530 2.172 -0.027", "Al -1.530 -2.172 -0.027", "Al -1.531 2.173 -0.028", "Al 1.529 0.000 -2.176", "Al -1.530 0.000 -2.176", "Al 1.532 0.000 2.182", "Al -1.533 0.000 2.183", "Ru 0.000 -2.068 2.044", "Ru 0.000 2.069 2.043", "Ru 2.912 0.001 -0.005", "Ru -2.912 0.000 -0.005", "Ru 0.000 -2.074 -2.096", "Ru 0.000 2.075 -2.096", "Ru 2.984 -2.111 2.080", "Ru 2.984 2.111 2.080", "Ru -2.984 2.111 2.080", "Ru -2.984 -2.111 2.080", "Ru 0.000 -4.219 -0.006", "Ru -0.001 0.000 -4.225", "Ru 2.984 -2.110 -2.134", "Ru 2.984 2.110 -2.134", "Ru 0.000 0.000 4.233", "Ru -2.985 -2.110 -2.134", "Ru -2.985 2.111 -2.134"]}, "notes_on_the_results": {"doubts": ["r²SCAN gave the host's atoms moments of up to 0.41 μB, though it isn't a magnet, and magnetised the fault even without a guest. It tends to overstate metals' magnetism.", "This is the straight path's top. Without a guest, a path that relaxes sideways is 9% lower in r²SCAN."]}, "run_times": ["r²SCAN relaxation of the perfect crystal, in the DFT code (2 atoms): 15 s on 8 vCPUs (AMD EPYC).", "r²SCAN single points of the perfect crystal, in the DFT code (20 atoms): 61 s on 8 vCPUs (AMD EPYC).", "r²SCAN relaxations and single points along a slip, in the DFT code (20 atoms): 681 s on 16 vCPUs (AMD EPYC).", "a search of a guest's sites and forms on the learned potential PET-MAD (120 atoms): 53 s on 16 vCPUs (AMD EPYC).", "r²SCAN runs of the wide cell without a guest, in the DFT code, 2 runs (120 atoms): 282 to 501 s each on 16 vCPUs (AMD EPYC 9755, Intel Xeon).", "r²SCAN relaxation and single point of a guest at one site, in the DFT code, 7 runs (120 atoms): 696 to 2,270 s each on 32 vCPUs (AMD EPYC, AMD EPYC 9755).", "r²SCAN relaxation and single point of a guest at one site, in the DFT code, 3 runs (120 atoms): 89 to 117 s each on one H100.", "PBEsol search for the perfect crystal's volume, in the DFT code (2 atoms): 6 s on 8 vCPUs (AMD EPYC).", "PBEsol single points on r²SCAN's structures, in the DFT code, 4 runs (120 atoms): 26 to 36 s each on one H100.", "RPBE search for the perfect crystal's volume, in the DFT code (2 atoms): 9 s on 8 vCPUs (AMD EPYC).", "RPBE single points on r²SCAN's structures, in the DFT code, 4 runs (120 atoms): 30 to 36 s each on one H100."]}